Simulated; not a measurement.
{"material": "Fmmm Rb₂P₃(001) on P2₁/c ZrO₂(11-1)", "family": "junctions of semiconductors and insulators", "design": {"substrate": "ZrO2", "film": "Rb2P3", "fit": 1}, "method": "One abrupt interface between two stoichiometric slabs in vacuum, at 0 K, with the film strained to the substrate. Indices are on the axes of each space group's standard setting. Each crystal was relaxed beforehand in r²SCAN+rVV10 in VASP. The learned potential PET-MAD ranked its faces and endings, and with D3 chose the arrangement, and but for magnetic metals and some other magnets set the film's thinning and inner displacements and each slab's far face, which DFT holds as they are. r²SCAN+rVV10 in our DFT code (PAW, 480 eV, dipole correction) relaxed up to 6 Å on each side of the interface, and the same atoms of each slab alone, for up to three pairs of endings. The values are those of the pair with the highest work of separation less the cost of its two cuts, which is the potential's less what the bare slabs gain in DFT. Band edges are those of the unstrained bulk crystals in HSE06, plus any spin–orbit shift from r²SCAN in VASP, lined up by the atoms' potentials in each slab's middle, and followed to the interface along any field there.", "check_against_measurements": {"summary": "The valence offsets were compared with published measurements on 103 pairs, whatever face was measured, and the conduction offsets on 40, many of them derived from measured gaps. They were 0.91 and 0.93 eV off (root mean square). Half of the valence offsets were within 0.38 eV, but 19 missed by over 1 eV, and the worst by 3.9 eV. Sorted afterwards, those with a face that is said to be made neutral by a partly filled plane, or with a warning of a field, did no better than predicting no change, and those with a gap of over 6 eV were about 1.2 eV off. The work and the dipole are unchecked. About a fifth of the library was added after this comparison: most of its magnets, ordered alloys and semimetals, every crystal of over 24 atoms, and those with Pr, Nd or a noble gas.", "properties": {"valence offset": {"bar": "missed, with a mean error in a change of 0.92 eV, against a bar of 0.35 and 1.76 for predicting no change", "least_change_taken_as_resolved": "0.95 eV"}, "conduction offset": {"bar": "missed, with a mean error in a change of 0.70 eV, against a bar of 0.35 and 1.42 for predicting no change", "least_change_taken_as_resolved": "0.95 eV"}}}, "warnings": ["Nothing tests how far the two crystals would react in time, or whether this interface could be grown. Other faces, endings or oxygen contents can give very different values."], "caution": "Some of these results are doubtful; see the notes after them.", "substrate": {"formula": "ZrO2", "space_group": "P2_1/c", "lattice_lengths_A": [5.141, 5.22, 5.318], "face": "(11-1)", "cells_in_the_ending": 1, "outer_planes_before_relaxing": "O, O₂ at 0.5 Å, Zr₂O at 1.0 Å, Zr₂O at 1.4 Å", "on_the_relaxed_bare_face": "each element's outermost atom lies at a depth of 0.0 Å for O and 0.9 Å for Zr", "hse06_gap_eV": 5.2, "r2scan_rvv10_gap_without_spin_orbit_coupling_eV": 4.13, "spin_orbit_coupling_included": true, "bare_ionisation_energy_eV": 7.84, "bare_electron_affinity_eV": 2.64}, "film": {"formula": "Rb2P3", "space_group": "Fmmm", "lattice_lengths_A": [8.96, 9.588, 14.57], "face": "(001)", "cells_in_the_ending": 1, "outer_planes_before_relaxing": "Rb, P at 1.5 Å, P₂ at 2.6 Å (the cut goes through a plane of Rb₂, and leaves it partly filled, with Rb)", "on_the_relaxed_bare_face": "each element's outermost atom lies at a depth of 0.0 Å for Rb and 1.1 Å for P", "note": "The lattice lengths are the unstrained crystal's, and the bare levels the strained film's.", "hse06_gap_eV": 1.36, "r2scan_rvv10_gap_without_spin_orbit_coupling_eV": 0.94, "spin_orbit_coupling_included": true, "bare_ionisation_energy_eV": 1.59, "bare_electron_affinity_eV": 0.23}, "fit": "2 cells of Rb₂P₃(001) on 2 of ZrO₂(11-1), with [110] along [101], in 89.0 Å² and 224 atoms; the film is strained by +4.7% and −1.1% in the plane and −1.0% along its normal", "values": {"valence_offset_eV": 4.75, "conduction_offset_eV": 0.9, "work_of_separation_J_per_m2": 0.24, "shortest_distance_across_A": 2.85, "interface_dipole_eV": -1.51, "alignment": "staggered (type II), with the lower conduction edge in ZrO₂ and the higher valence edge in Rb₂P₃"}, "standard_errors": {"valence_offset_eV": 0.2, "conduction_offset_eV": 0.2, "interface_dipole_eV": 0.2}, "definitions": {"valence_offset_eV": "The film's valence edge less the substrate's.", "conduction_offset_eV": "The film's conduction edge less the substrate's.", "work_of_separation_J_per_m2": "The energy to part the interface into two relaxed slabs, with the film still strained.", "shortest_distance_across_A": "The shortest distance between an atom of the substrate and one of the film.", "interface_dipole_eV": "How far joining raises the film's levels against the substrate's, from where a common vacuum level puts them.", "standard_errors": "Rough allowances for tied endings, a field in a slab, charge in r²SCAN's bands or a semimetal's gap on the k-mesh. They aren't statistical, and leave out the method's own error."}, "search": ["the learned potential PET-MAD, with D3's dispersion, relaxed 32 placings, and has a work of separation of 0.53 J/m² for this one", "ZrO₂ ends, before relaxing and in one cell of its face, in O, O₂ at 0.5 Å, Zr₂O at 1.0 Å, Zr₂O at 1.4 Å", "Rb₂P₃ ends, before relaxing and in one cell of its face, in Rb, P at 1.5 Å, P₂ at 2.6 Å (the cut goes through a plane of Rb₂, and leaves it partly filled, with Rb)"], "other_endings": [], "bonding": "shortest distance across 2.85 Å (Rb–O, the film's atom first); contacts within 1.17 times their covalent radii and 0.7 Å of both atoms' shortest: Rb–O 4.5 per nm² at 2.85–3.16 Å", "structure": {"cell_A": [[6.774, 0.0, 0.0], [-0.273, 13.133, 0.0], [0.0, 0.0, 64.0]], "symbols": "O O O Zr O Zr Zr O Zr O O O O O O Zr O Zr Zr O Zr O O O O O O Zr O Zr Zr O Zr O O O O O O Zr O Zr Zr O Zr O O O O O O Zr O Zr Zr O Zr O O O O O O Zr O Zr Zr O Zr O O O O O O Zr O Zr Zr O Zr O O O O O O Zr O Zr Zr O Zr O O O O O O Zr O Zr Zr O Zr O O O O O O Zr O Zr Zr O Zr O O O O O O Zr O Zr Zr O Zr O O O O O O Zr O Zr Zr O Zr O O O Rb P P P Rb Rb P P P Rb Rb P P P Rb Rb P P P Rb Rb P P P Rb Rb P P P Rb Rb P P P Rb Rb P P P Rb Rb P P P Rb Rb P P P Rb Rb P P P Rb Rb P P P Rb Rb P P P Rb Rb P P P Rb Rb P P P Rb Rb P P P Rb", "substrate_atoms": 144, "positions_from_the_learned_potential_A": [[4.4, 2.14, 7.44], [1.41, 1.27, 7.89], [6.15, 4.51, 7.98], [6.16, 2.23, 8.33], [6.01, 0.11, 8.37], [4.51, 5.89, 8.61], [1.16, 5.18, 8.89], [3.12, 4.3, 8.59], [3.01, 2.24, 8.87], [3.23, 0.07, 9.4], [1.01, 3.2, 9.59], [4.98, 2.36, 9.94], [4.26, 6.18, 10.58], [1.47, 5.46, 10.97], [2.77, 2.03, 11.16], [6.24, 6.39, 11.51], [6.05, 4.34, 11.66], [1.25, 3.4, 11.74], [4.73, 2.78, 11.93], [6.7, 1.85, 12.06], [2.96, 6.4, 12.2], [3.22, 4.19, 12.52], [4.5, 0.75, 12.71], [4.93, 6.53, 13.08], [1.03, 3.82, 13.77], [4.98, 3.03, 14.15], [2.74, 6.17, 14.34], [2.99, 3.96, 14.67], [2.79, 1.92, 14.82], [4.75, 1.02, 14.93], [1.48, 0.35, 15.09], [-0.09, 6.01, 15.2], [6.49, 3.98, 15.35], [-0.03, 1.76, 15.68], [4.5, 4.9, 15.87], [1.68, 4.11, 16.25], [4.55, 1.4, 16.94], [1.73, 0.62, 17.31], [6.26, 3.75, 17.5], [6.51, 1.54, 17.83], [2.79, 6.07, 17.99], [4.75, 5.17, 18.1], [1.48, 4.5, 18.26], [3.44, 3.6, 18.36], [3.24, 1.56, 18.52], [-0.03, 5.91, 18.85], [1.25, 2.48, 19.04], [5.2, 1.7, 19.42], [4.55, 5.55, 20.1], [1.71, 4.78, 20.49], [3.0, 1.32, 20.67], [6.52, 5.69, 20.96], [6.31, 3.67, 21.18], [1.49, 2.73, 21.22], [4.99, 2.11, 21.4], [0.16, 1.18, 21.52], [3.23, 5.7, 21.66], [3.45, 3.49, 22.01], [4.76, 0.07, 22.23], [5.21, 5.92, 22.61], [1.28, 3.04, 23.28], [5.19, 2.33, 23.61], [3.0, 5.42, 23.8], [3.24, 3.25, 24.23], [3.15, 1.22, 24.79], [5.06, 0.33, 24.28], [4.97, 6.15, 24.56], [0.21, 5.35, 24.76], [0.1, 3.25, 24.86], [0.06, 1.01, 25.23], [4.8, 4.2, 25.38], [1.86, 3.39, 25.76], [0.88, 8.71, 7.44], [4.66, 7.84, 7.89], [2.62, 11.07, 7.98], [2.64, 8.8, 8.33], [2.48, 6.68, 8.37], [0.99, 12.46, 8.61], [4.41, 11.75, 8.89], [6.37, 10.86, 8.59], [6.26, 8.8, 8.87], [6.48, 6.64, 9.4], [4.26, 9.76, 9.59], [1.45, 8.93, 9.94], [0.74, 12.74, 10.58], [4.72, 12.02, 10.97], [6.02, 8.6, 11.16], [2.72, 12.96, 11.51], [2.53, 10.91, 11.66], [4.5, 9.97, 11.74], [1.21, 9.34, 11.93], [3.17, 8.42, 12.06], [6.21, 12.96, 12.2], [6.47, 10.76, 12.52], [0.97, 7.32, 12.71], [1.4, 13.1, 13.08], [4.28, 10.39, 13.77], [1.46, 9.6, 14.15], [5.99, 12.74, 14.34], [6.24, 10.52, 14.67], [6.04, 8.49, 14.82], [1.23, 7.58, 14.93], [4.73, 6.92, 15.09], [3.16, 12.58, 15.2], [2.96, 10.54, 15.35], [3.22, 8.33, 15.68], [0.97, 11.47, 15.87], [4.93, 10.68, 16.25], [1.03, 7.97, 16.94], [4.98, 7.18, 17.31], [2.74, 10.32, 17.5], [2.99, 8.1, 17.83], [6.04, 12.64, 17.99], [1.23, 11.73, 18.1], [4.73, 11.07, 18.26], [-0.09, 10.16, 18.36], [6.49, 8.13, 18.52], [3.22, 12.48, 18.85], [4.5, 9.05, 19.04], [1.68, 8.26, 19.42], [1.03, 12.12, 20.1], [4.96, 11.34, 20.49], [6.25, 7.89, 20.68], [2.99, 12.26, 20.97], [2.77, 10.24, 21.2], [4.75, 9.3, 21.22], [1.45, 8.68, 21.42], [3.41, 7.75, 21.53], [6.49, 12.25, 21.67], [-0.06, 10.05, 22.04], [1.24, 6.63, 22.24], [1.68, 12.53, 22.62], [4.53, 9.64, 23.26], [1.66, 8.87, 23.64], [6.23, 11.99, 23.8], [6.44, 9.82, 24.31], [6.35, 7.76, 24.73], [1.53, 6.87, 24.31], [1.43, 12.76, 24.57], [3.45, 11.94, 24.71], [3.27, 9.88, 24.77], [3.31, 7.53, 25.28], [1.27, 10.82, 25.3], [5.0, 9.93, 25.77], [0.51, 12.02, 56.56], [3.89, 12.02, 55.36], [2.72, 4.14, 54.27], [5.46, 0.21, 54.28], [5.95, 3.54, 53.18], [2.24, 0.81, 53.19], [5.5, 0.19, 52.13], [2.7, 4.15, 52.13], [4.02, 5.47, 51.03], [4.09, 2.18, 49.56], [0.63, 5.46, 49.61], [0.7, 2.19, 48.12], [6.17, 0.84, 47.05], [2.01, 3.52, 47.04], [2.67, 0.31, 45.97], [5.52, 4.05, 45.97], [2.01, 3.52, 44.9], [6.18, 0.84, 44.9], [0.7, 2.18, 43.82], [0.5, 12.03, 42.34], [4.09, 2.18, 42.39], [3.88, 12.04, 40.91], [2.72, 4.12, 39.83], [5.47, 0.23, 39.83], [5.99, 3.59, 38.76], [2.2, 0.76, 38.76], [5.47, 0.23, 37.69], [2.72, 4.12, 37.69], [4.02, 5.47, 36.61], [4.09, 2.18, 35.13], [0.63, 5.46, 35.18], [0.7, 2.19, 33.7], [6.15, 0.87, 32.6], [2.01, 3.47, 32.59], [2.58, 0.29, 31.29], [5.43, 4.11, 31.58], [1.85, 3.59, 30.46], [6.03, 0.97, 30.46], [0.5, 2.34, 29.36], [3.68, 2.72, 27.74], [0.64, 5.45, 56.56], [4.03, 5.46, 55.36], [2.58, 10.71, 54.27], [5.32, 6.78, 54.28], [5.82, 10.11, 53.18], [2.1, 7.37, 53.19], [5.37, 6.76, 52.13], [2.56, 10.72, 52.13], [3.88, 12.03, 51.03], [3.96, 8.74, 49.56], [0.5, 12.03, 49.61], [0.56, 8.75, 48.12], [6.04, 7.41, 47.05], [1.88, 10.08, 47.04], [2.53, 6.88, 45.97], [5.38, 10.61, 45.97], [1.88, 10.08, 44.9], [6.04, 7.4, 44.9], [0.57, 8.75, 43.82], [0.64, 5.46, 42.34], [3.95, 8.75, 42.39], [4.02, 5.47, 40.91], [2.58, 10.69, 39.83], [5.33, 6.8, 39.83], [5.85, 10.16, 38.76], [2.06, 7.33, 38.76], [5.33, 6.8, 37.69], [2.59, 10.69, 37.69], [3.88, 12.03, 36.61], [3.96, 8.74, 35.13], [0.5, 12.03, 35.18], [0.56, 8.75, 33.7], [6.05, 7.44, 32.6], [1.91, 10.04, 32.61], [2.63, 6.8, 31.61], [5.49, 10.64, 31.3], [2.02, 9.95, 30.47], [6.23, 7.31, 30.47], [0.79, 8.58, 29.39], [4.33, 8.32, 27.89]], "relaxed_positions_A": [[4.4, 2.14, 7.44], [1.41, 1.27, 7.89], [6.15, 4.51, 7.98], [6.16, 2.23, 8.33], [6.01, 0.11, 8.37], [4.51, 5.89, 8.61], [1.16, 5.18, 8.89], [3.12, 4.3, 8.59], [3.01, 2.24, 8.87], [3.23, 0.07, 9.4], [1.01, 3.2, 9.59], [4.98, 2.36, 9.94], [4.26, 6.18, 10.58], [1.47, 5.46, 10.97], [2.77, 2.03, 11.16], [6.24, 6.39, 11.51], [6.05, 4.34, 11.66], [1.25, 3.4, 11.74], [4.73, 2.78, 11.93], [6.7, 1.85, 12.06], [2.96, 6.4, 12.2], [3.22, 4.19, 12.52], [4.5, 0.75, 12.71], [4.93, 6.53, 13.08], [1.03, 3.82, 13.77], [4.98, 3.03, 14.15], [2.74, 6.17, 14.34], [2.99, 3.96, 14.67], [2.79, 1.92, 14.82], [4.75, 1.02, 14.93], [1.48, 0.35, 15.09], [-0.09, 6.01, 15.2], [6.49, 3.98, 15.35], [-0.03, 1.76, 15.68], [4.5, 4.9, 15.87], [1.68, 4.11, 16.25], [4.55, 1.4, 16.94], [1.73, 0.62, 17.31], [6.26, 3.75, 17.5], [6.51, 1.54, 17.83], [2.79, 6.07, 17.99], [4.75, 5.17, 18.1], [1.48, 4.5, 18.26], [3.44, 3.6, 18.36], [3.24, 1.56, 18.52], [-0.03, 5.91, 18.85], [1.25, 2.48, 19.04], [5.2, 1.7, 19.42], [4.55, 5.55, 20.1], [1.72, 4.78, 20.49], [3.0, 1.32, 20.68], [6.52, 5.69, 20.98], [6.3, 3.66, 21.15], [1.49, 2.73, 21.25], [4.99, 2.11, 21.43], [0.17, 1.17, 21.53], [3.24, 5.69, 21.68], [3.45, 3.48, 22.02], [4.76, 0.06, 22.23], [5.22, 5.89, 22.62], [1.27, 3.08, 23.28], [5.2, 2.32, 23.61], [3.01, 5.43, 23.8], [3.24, 3.26, 24.26], [3.14, 1.21, 24.72], [5.06, 0.33, 24.3], [4.98, 6.15, 24.58], [0.21, 5.36, 24.8], [0.11, 3.24, 24.91], [0.08, 1.02, 25.21], [4.81, 4.2, 25.36], [1.89, 3.39, 25.75], [0.88, 8.71, 7.44], [4.66, 7.84, 7.89], [2.62, 11.07, 7.98], [2.64, 8.8, 8.33], [2.48, 6.68, 8.37], [0.99, 12.46, 8.61], [4.41, 11.75, 8.89], [6.37, 10.86, 8.59], [6.26, 8.8, 8.87], [6.48, 6.64, 9.4], [4.26, 9.76, 9.59], [1.45, 8.93, 9.94], [0.74, 12.74, 10.58], [4.72, 12.02, 10.97], [6.02, 8.6, 11.16], [2.72, 12.96, 11.51], [2.53, 10.91, 11.66], [4.5, 9.97, 11.74], [1.21, 9.34, 11.93], [3.17, 8.42, 12.06], [6.21, 12.96, 12.2], [6.47, 10.76, 12.52], [0.97, 7.32, 12.71], [1.4, 13.1, 13.08], [4.28, 10.39, 13.77], [1.46, 9.6, 14.15], [5.99, 12.74, 14.34], [6.24, 10.52, 14.67], [6.04, 8.49, 14.82], [1.23, 7.58, 14.93], [4.73, 6.92, 15.09], [3.16, 12.58, 15.2], [2.96, 10.54, 15.35], [3.22, 8.33, 15.68], [0.97, 11.47, 15.87], [4.93, 10.68, 16.25], [1.03, 7.97, 16.94], [4.98, 7.18, 17.31], [2.74, 10.32, 17.5], [2.99, 8.1, 17.83], [6.04, 12.64, 17.99], [1.23, 11.73, 18.1], [4.73, 11.07, 18.26], [-0.09, 10.16, 18.36], [6.49, 8.13, 18.52], [3.22, 12.48, 18.85], [4.5, 9.05, 19.04], [1.68, 8.26, 19.42], [1.03, 12.12, 20.1], [4.97, 11.34, 20.48], [6.26, 7.89, 20.68], [2.99, 12.26, 20.98], [2.77, 10.23, 21.16], [4.75, 9.3, 21.24], [1.46, 8.67, 21.44], [3.43, 7.74, 21.54], [6.49, 12.25, 21.68], [-0.06, 10.05, 22.04], [1.24, 6.62, 22.25], [1.69, 12.49, 22.62], [4.51, 9.7, 23.25], [1.68, 8.86, 23.62], [6.24, 12.0, 23.81], [6.43, 9.83, 24.34], [6.35, 7.76, 24.64], [1.54, 6.88, 24.33], [1.44, 12.75, 24.59], [3.46, 11.94, 24.77], [3.27, 9.86, 24.8], [3.32, 7.55, 25.26], [1.28, 10.8, 25.29], [5.02, 9.91, 25.76], [0.49, 12.01, 56.42], [3.87, 12.02, 55.22], [2.7, 4.13, 54.14], [5.44, 0.21, 54.14], [5.94, 3.54, 53.05], [2.22, 0.8, 53.05], [5.48, 0.18, 52.0], [2.68, 4.15, 51.99], [4.0, 5.46, 50.9], [4.07, 2.17, 49.42], [0.61, 5.46, 49.47], [0.68, 2.18, 47.99], [6.16, 0.83, 46.91], [1.99, 3.51, 46.91], [2.65, 0.3, 45.83], [5.5, 4.04, 45.84], [1.99, 3.51, 44.77], [6.16, 0.83, 44.76], [0.68, 2.18, 43.68], [0.48, 12.02, 42.2], [4.07, 2.17, 42.25], [3.86, 12.03, 40.77], [2.7, 4.12, 39.69], [5.45, 0.23, 39.69], [5.97, 3.59, 38.62], [2.18, 0.76, 38.62], [5.45, 0.23, 37.55], [2.7, 4.11, 37.55], [4.0, 5.46, 36.47], [4.07, 2.17, 34.99], [0.61, 5.46, 35.04], [0.68, 2.18, 33.56], [6.12, 0.86, 32.46], [2.02, 3.46, 32.44], [2.52, 0.3, 31.24], [5.45, 4.09, 31.51], [1.78, 3.65, 30.32], [5.98, 0.97, 30.31], [0.5, 2.3, 29.21], [3.74, 2.64, 27.89], [0.63, 5.45, 56.42], [4.01, 5.45, 55.22], [2.56, 10.7, 54.14], [5.31, 6.77, 54.14], [5.8, 10.1, 53.05], [2.08, 7.37, 53.05], [5.35, 6.75, 52.0], [2.54, 10.71, 51.99], [3.87, 12.03, 50.9], [3.94, 8.74, 49.42], [0.48, 12.02, 49.47], [0.55, 8.74, 47.99], [6.02, 7.4, 46.91], [1.86, 10.07, 46.91], [2.51, 6.87, 45.83], [5.36, 10.61, 45.84], [1.86, 10.08, 44.77], [6.02, 7.4, 44.76], [0.55, 8.74, 43.68], [0.62, 5.45, 42.2], [3.93, 8.74, 42.25], [4.0, 5.46, 40.77], [2.56, 10.68, 39.69], [5.31, 6.79, 39.69], [5.83, 10.15, 38.62], [2.05, 7.32, 38.62], [5.31, 6.79, 37.55], [2.57, 10.68, 37.55], [3.87, 12.03, 36.47], [3.94, 8.74, 34.99], [0.48, 12.02, 35.04], [0.55, 8.74, 33.56], [5.99, 7.45, 32.45], [1.89, 10.06, 32.47], [2.56, 6.82, 31.53], [5.49, 10.63, 31.26], [2.0, 9.97, 30.33], [6.23, 7.25, 30.33], [0.73, 8.61, 29.24], [4.19, 8.48, 28.08]], "largest_force_eV_per_A": 0.057}, "notes_on_the_results": {"warnings": ["Rb₂P₃'s bare levels, and so the dipole, are those of its partly filled plane, and may be far from a real surface's. So may the line-up, where the crystals hardly bond.", "In r²SCAN's narrower gaps the two crystals' bands overlap, so charge that passes between them may make the offsets too small."]}, "run_times": ["structure search with the learned potential PET-MAD and D3 (224 atoms): 486 s on 16 vCPUs (AMD EPYC).", "r²SCAN+rVV10 potentials and edges of a bulk crystal in our DFT code, 2 runs (10 to 12 atoms): 6 to 9 s each on 16 vCPUs (AMD EPYC, Intel Xeon).", "HSE06 band edges of a bulk crystal in our DFT code, 2 runs (10 to 12 atoms): 7 to 11 s each on 16 vCPUs (AMD EPYC).", "r²SCAN+rVV10 relaxation of a slab in our DFT code, 3 runs (80 to 224 atoms): 145 to 997 s each on 16 vCPUs (Intel Xeon).", "r²SCAN+rVV10 single point of a slab in our DFT code, 3 runs (80 to 224 atoms): 52 to 436 s each on 16 vCPUs (Intel Xeon)."]}